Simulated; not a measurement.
{"material": "Pm-3m SrTiO₃(100) on Fm-3m SnF₃(100)", "family": "junctions of semiconductors and insulators", "design": {"substrate": "SnF3", "film": "SrTiO3", "fit": 1}, "method": "One abrupt interface between two stoichiometric slabs in vacuum, at 0 K, with the film strained to the substrate. Indices are on the axes of each space group's standard setting. Each crystal was relaxed beforehand in r²SCAN+rVV10 in VASP. The learned potential PET-MAD ranked its faces and endings, and with D3 chose the arrangement, and but for magnetic metals and some other magnets set the film's thinning and inner displacements and each slab's far face, which DFT holds as they are. r²SCAN+rVV10 in our DFT code (PAW, 480 eV, dipole correction) relaxed up to 6 Å on each side of the interface, and the same atoms of each slab alone, for up to three pairs of endings. The values are those of the pair with the highest work of separation less the cost of its two cuts, which is the potential's less what the bare slabs gain in DFT. Band edges are those of the unstrained bulk crystals in HSE06, plus any spin–orbit shift from r²SCAN in VASP, lined up by the atoms' potentials in each slab's middle, and followed to the interface along any field there.", "check_against_measurements": {"summary": "The valence offsets were compared with published measurements on 103 pairs, whatever face was measured, and the conduction offsets on 40, many of them derived from measured gaps. They were 0.91 and 0.93 eV off (root mean square). Half of the valence offsets were within 0.38 eV, but 19 missed by over 1 eV, and the worst by 3.9 eV. Sorted afterwards, those with a face that is said to be made neutral by a partly filled plane, or with a warning of a field, did no better than predicting no change, and those with a gap of over 6 eV were about 1.2 eV off. The work and the dipole are unchecked. About a fifth of the library was added after this comparison: most of its magnets, ordered alloys and semimetals, every crystal of over 24 atoms, and those with Pr, Nd or a noble gas.", "properties": {"valence offset": {"bar": "missed, with a mean error in a change of 0.92 eV, against a bar of 0.35 and 1.76 for predicting no change", "least_change_taken_as_resolved": "0.95 eV"}, "conduction offset": {"bar": "missed, with a mean error in a change of 0.70 eV, against a bar of 0.35 and 1.42 for predicting no change", "least_change_taken_as_resolved": "0.95 eV"}}}, "known_limit": "Our DFT code often warns that a k-mesh, which is shifted off Γ, lacks the crystal's symmetry. For 107 bulk crystals with that warning, the HSE06 gaps were within 0.1 eV of VASP's. Its effect on the slabs is untested.", "warnings": ["Nothing tests how far the two crystals would react in time, or whether this interface could be grown. Other faces, endings or oxygen contents can give very different values."], "caution": "Some of these results are doubtful; see the notes after them.", "substrate": {"formula": "SnF3", "space_group": "Fm-3m", "lattice_lengths_A": [8.683, 8.683, 8.683], "face": "(100)", "cells_in_the_ending": 1, "outer_planes_before_relaxing": "F, Sn₂F₄ at 2.0 Å", "on_the_relaxed_bare_face": "each element's outermost atom lies at a depth of 0.0 Å for F and 1.7 Å for Sn", "hse06_gap_eV": 3.97, "r2scan_rvv10_gap_without_spin_orbit_coupling_eV": 3.2, "spin_orbit_coupling_included": true, "bare_ionisation_energy_eV": 8.15, "bare_electron_affinity_eV": 4.18}, "film": {"formula": "SrTiO3", "space_group": "Pm-3m", "lattice_lengths_A": [3.902, 3.902, 3.902], "face": "(100)", "cells_in_the_ending": 1, "outer_planes_before_relaxing": "SrO, TiO₂ at 2.0 Å", "on_the_relaxed_bare_face": "each element's outermost atom lies at a depth of 0.0 Å for O, 0.2 Å for Sr and 1.9 Å for Ti", "note": "The lattice lengths are the unstrained crystal's, and the bare levels the strained film's.", "hse06_gap_eV": 3.34, "r2scan_rvv10_gap_without_spin_orbit_coupling_eV": 2.27, "spin_orbit_coupling_included": true, "bare_ionisation_energy_eV": 4.58, "bare_electron_affinity_eV": 1.24}, "fit": "5 cells of SrTiO₃(100) on 2 of SnF₃(100), with [02-1] along [001], in 75.4 Å² and 205 atoms; the film is strained by −0.5% and −0.5% in the plane and +0.5% along its normal", "values": {"valence_offset_eV": 0.34, "conduction_offset_eV": -0.3, "work_of_separation_J_per_m2": 1.22, "shortest_distance_across_A": 1.98, "interface_dipole_eV": -3.24, "alignment": "straddling (type I), with the lower conduction edge in SrTiO₃ and the higher valence edge in SrTiO₃"}, "standard_errors": {}, "definitions": {"valence_offset_eV": "The film's valence edge less the substrate's.", "conduction_offset_eV": "The film's conduction edge less the substrate's.", "work_of_separation_J_per_m2": "The energy to part the interface into two relaxed slabs, with the film still strained.", "shortest_distance_across_A": "The shortest distance between an atom of the substrate and one of the film.", "interface_dipole_eV": "How far joining raises the film's levels against the substrate's, from where a common vacuum level puts them."}, "search": ["the learned potential PET-MAD, with D3's dispersion, relaxed 32 placings of 2 pairs of endings, and has a work of separation of 0.87 J/m² for this one", "SnF₃ ends, before relaxing and in one cell of its face, in F, Sn₂F₄ at 2.0 Å", "SrTiO₃ ends, before relaxing and in one cell of its face, in SrO, TiO₂ at 2.0 Å"], "other_endings": ["in the same DFT with SrTiO₃ ending in TiO₂, SrO at 2.0 Å, which ranks 0.23 J/m² behind: valence offset −0.77 eV, conduction offset −1.40 eV, dipole −1.74 eV and work of separation 1.00 J/m², with a bare ionisation energy of 7.18 eV for SrTiO₃ and Ti–F nearest across (its joined cell's furthest atom, of F, moved 3.51 Å; less sure, for a rearranged joined cell and a slab that may have changed form)"], "bonding": "shortest distance across 1.98 Å (O–Sn, the film's atom first); contacts within 1.17 times their covalent radii and 0.7 Å of both atoms' shortest: O–Sn 2.7 per nm² at 1.98 Å, Sr–F 13.3 per nm² at 2.50–2.70 Å", "structure": {"cell_A": [[6.14, 6.14, 0.0], [-6.14, 6.14, 0.0], [0.0, 0.0, 51.84]], "symbols": "F Sn Sn F F F F F F Sn Sn F F F F F F Sn Sn F F F F F F Sn Sn F F F F F F Sn Sn F F F F F F Sn Sn F F F F F F Sn Sn F F F F F F Sn Sn F F F F F F Sn Sn F F F F F F Sn Sn F F F F F Ti O O Sr O Ti O O Sr O Ti O O Sr O Ti O O Sr O Ti O O Sr O Ti O O Sr O Ti O O Sr O Ti O O Sr O Ti O O Sr O Ti O O Sr O Ti O O Sr O Ti O O Sr O Ti O O Sr O Ti O O Sr O Ti O O Sr O Ti O O Sr O Ti O O Sr O Ti O O Sr O Ti O O Sr O Ti O O Sr O Ti O O Sr O Ti O O Sr O Ti O O Sr O Ti O O Sr O Ti O O Sr O", "substrate_atoms": 80, "positions_from_the_learned_potential_A": [[-0.05, 6.34, 6.7], [-0.01, 11.93, 8.53], [-3.06, 8.77, 8.39], [-1.42, 7.16, 9.03], [1.42, 4.4, 8.32], [-1.43, 10.53, 8.36], [-4.74, 7.17, 8.99], [0.01, 5.29, 10.45], [-3.07, 9.19, 10.53], [3.07, 3.07, 12.56], [-0.0, 6.14, 12.56], [1.67, 4.47, 12.56], [-1.67, 7.81, 12.56], [-4.47, 7.81, 12.56], [4.47, 4.47, 12.56], [3.07, 3.07, 14.54], [-0.0, 6.14, 14.92], [0.0, 0.0, 16.9], [3.07, 3.07, 16.9], [-1.4, 7.54, 16.9], [1.4, 4.74, 16.9], [4.74, 4.74, 16.9], [-4.74, 7.54, 16.9], [0.0, 0.0, 18.88], [3.07, 3.07, 19.26], [3.07, 3.07, 21.24], [0.0, 0.0, 21.24], [1.67, 4.47, 21.24], [-1.67, 7.81, 21.24], [1.67, 1.67, 21.24], [4.47, 4.47, 21.24], [-3.03, 9.2, 23.2], [0.19, 10.67, 23.4], [0.38, 11.33, 25.24], [1.72, 2.51, 25.18], [-2.4, 7.76, 25.56], [0.98, 5.78, 25.34], [-1.07, 9.93, 25.47], [-4.94, 6.72, 23.97], [-4.88, 6.81, 26.35], [-0.05, 0.2, 6.7], [-0.01, 5.79, 8.53], [3.08, 8.77, 8.39], [4.72, 7.16, 9.03], [1.42, 10.54, 8.32], [-1.43, 4.39, 8.36], [1.4, 7.17, 8.99], [0.01, 11.43, 10.45], [3.07, 9.19, 10.53], [3.07, 9.21, 12.56], [6.14, 6.14, 12.56], [-4.47, 4.47, 12.56], [4.47, 7.81, 12.56], [1.67, 7.81, 12.56], [-1.67, 4.47, 12.56], [3.07, 9.21, 14.54], [6.14, 6.14, 14.92], [0.0, 6.14, 16.9], [3.07, 9.21, 16.9], [4.74, 7.54, 16.9], [1.4, 10.88, 16.9], [-1.4, 4.74, 16.9], [1.4, 7.54, 16.9], [0.0, 6.14, 18.88], [3.07, 9.21, 19.26], [-3.07, 3.07, 21.24], [0.0, 6.14, 21.24], [-4.47, 4.47, 21.24], [-1.67, 1.67, 21.24], [1.67, 7.81, 21.24], [-1.67, 4.47, 21.24], [-3.09, 3.1, 23.22], [-0.18, 7.65, 23.34], [-0.47, 7.08, 25.16], [-1.73, 3.64, 25.23], [5.05, 6.48, 25.46], [-3.77, 4.53, 25.6], [-1.41, 5.56, 24.01], [1.02, 8.42, 25.45], [-1.26, 5.46, 26.35], [0.51, 11.05, 45.04], [-4.92, 6.73, 45.14], [4.9, 5.51, 45.14], [-0.69, 1.22, 43.3], [0.58, 11.04, 43.2], [0.53, 11.05, 41.23], [-4.94, 6.74, 41.24], [4.88, 5.51, 41.25], [-0.66, 1.22, 39.3], [0.57, 11.04, 39.3], [0.57, 11.04, 37.34], [-4.96, 6.74, 37.34], [4.86, 5.51, 37.34], [-0.66, 1.22, 35.38], [0.57, 11.04, 35.38], [0.57, 11.04, 33.42], [-4.96, 6.74, 33.42], [4.86, 5.51, 33.42], [-0.67, 1.2, 31.5], [0.63, 11.08, 31.46], [0.53, 11.04, 29.45], [-4.98, 6.77, 29.38], [4.88, 5.51, 29.6], [-0.81, 1.17, 27.74], [0.42, 10.92, 27.49], [-1.95, 3.68, 45.04], [-1.24, 5.51, 45.14], [-3.69, 4.28, 45.14], [-3.14, 6.13, 43.3], [-1.88, 3.67, 43.2], [-1.92, 3.68, 41.23], [-1.25, 5.51, 41.24], [-3.72, 4.28, 41.25], [-3.12, 6.13, 39.3], [-1.89, 3.67, 39.3], [-1.89, 3.67, 37.34], [-1.28, 5.51, 37.34], [-3.73, 4.29, 37.34], [-3.12, 6.13, 35.38], [-1.89, 3.67, 35.38], [-1.89, 3.67, 33.42], [-1.28, 5.51, 33.42], [-3.73, 4.29, 33.42], [-3.12, 6.12, 31.5], [-1.87, 3.71, 31.44], [-1.9, 3.65, 29.5], [-1.26, 5.49, 29.4], [-3.72, 4.3, 29.45], [-3.13, 6.12, 27.78], [-2.02, 3.35, 27.45], [-0.72, 7.37, 45.04], [-0.01, 9.19, 45.14], [-2.46, 7.96, 45.14], [-1.92, 9.82, 43.3], [-0.65, 7.35, 43.2], [-0.69, 7.36, 41.23], [-0.03, 9.19, 41.24], [-2.49, 7.97, 41.25], [-1.89, 9.81, 39.3], [-0.66, 7.36, 39.3], [-0.66, 7.36, 37.34], [-0.05, 9.2, 37.34], [-2.5, 7.97, 37.34], [-1.89, 9.81, 35.38], [-0.66, 7.36, 35.38], [-0.66, 7.36, 33.42], [-0.05, 9.2, 33.42], [-2.5, 7.97, 33.42], [-1.88, 9.82, 31.5], [-0.71, 7.31, 31.47], [-0.65, 7.36, 29.44], [-0.05, 9.2, 29.6], [-2.51, 7.95, 29.47], [-1.9, 9.82, 27.71], [-0.54, 7.47, 27.54], [2.97, 6.14, 45.04], [3.68, 7.96, 45.14], [1.22, 6.73, 45.14], [1.77, 8.59, 43.3], [3.04, 6.12, 43.2], [2.99, 6.13, 41.23], [3.66, 7.96, 41.24], [1.19, 6.74, 41.25], [1.79, 8.58, 39.3], [3.02, 6.13, 39.3], [3.02, 6.13, 37.34], [3.64, 7.97, 37.34], [1.18, 6.74, 37.34], [1.79, 8.58, 35.38], [3.02, 6.13, 35.38], [3.02, 6.13, 33.42], [3.64, 7.97, 33.42], [1.18, 6.74, 33.42], [1.78, 8.59, 31.49], [3.02, 6.13, 31.54], [3.01, 6.13, 29.53], [3.64, 7.97, 29.65], [1.16, 6.75, 29.6], [1.77, 8.59, 27.7], [3.03, 6.11, 27.71], [1.74, 2.46, 45.04], [2.45, 4.28, 45.14], [-0.01, 3.05, 45.14], [0.54, 4.91, 43.3], [1.81, 2.44, 43.2], [1.76, 2.45, 41.23], [2.43, 4.28, 41.24], [-0.03, 3.05, 41.25], [0.57, 4.9, 39.3], [1.79, 2.44, 39.3], [1.79, 2.44, 37.34], [2.41, 4.29, 37.34], [-0.05, 3.06, 37.34], [0.57, 4.9, 35.38], [1.79, 2.44, 35.38], [1.79, 2.44, 33.42], [2.41, 4.29, 33.42], [-0.05, 3.06, 33.42], [0.55, 4.93, 31.51], [1.76, 2.4, 31.44], [1.78, 2.47, 29.53], [2.41, 4.28, 29.65], [-0.04, 3.05, 29.45], [0.71, 4.95, 27.74], [1.93, 2.79, 27.43]], "relaxed_positions_A": [[-0.05, 6.34, 6.7], [-0.01, 11.93, 8.53], [-3.06, 8.77, 8.39], [-1.42, 7.16, 9.03], [1.42, 4.4, 8.32], [-1.43, 10.53, 8.36], [-4.74, 7.17, 8.99], [0.01, 5.29, 10.45], [-3.07, 9.19, 10.53], [3.07, 3.07, 12.56], [0.0, 6.14, 12.56], [1.67, 4.47, 12.56], [-1.67, 7.81, 12.56], [-4.47, 7.81, 12.56], [4.47, 4.47, 12.56], [3.07, 3.07, 14.54], [0.0, 6.14, 14.92], [0.0, 0.0, 16.9], [3.07, 3.07, 16.9], [-1.4, 7.54, 16.9], [1.4, 4.74, 16.9], [4.74, 4.74, 16.9], [-4.74, 7.54, 16.9], [0.0, 0.0, 18.88], [3.07, 3.07, 19.26], [3.07, 3.07, 21.24], [0.0, 0.0, 21.24], [1.67, 4.47, 21.24], [-1.67, 7.81, 21.24], [1.67, 1.67, 21.24], [4.47, 4.47, 21.24], [-3.06, 9.19, 23.22], [0.37, 10.94, 23.62], [0.45, 10.94, 25.53], [1.71, 2.56, 24.91], [-2.64, 7.47, 25.38], [1.14, 6.37, 25.75], [-1.19, 9.51, 25.47], [-5.39, 7.53, 23.6], [-5.02, 6.78, 26.02], [-0.05, 0.2, 6.7], [-0.01, 5.79, 8.53], [3.08, 8.77, 8.39], [4.72, 7.16, 9.03], [1.42, 10.54, 8.32], [-1.43, 4.39, 8.36], [1.4, 7.17, 8.99], [0.01, 11.43, 10.45], [3.07, 9.19, 10.53], [3.07, 9.21, 12.56], [6.14, 6.14, 12.56], [-4.47, 4.47, 12.56], [4.47, 7.81, 12.56], [1.67, 7.81, 12.56], [-1.67, 4.47, 12.56], [3.07, 9.21, 14.54], [6.14, 6.14, 14.92], [0.0, 6.14, 16.9], [3.07, 9.21, 16.9], [4.74, 7.54, 16.9], [1.4, 10.88, 16.9], [-1.4, 4.74, 16.9], [1.4, 7.54, 16.9], [0.0, 6.14, 18.88], [3.07, 9.21, 19.26], [-3.07, 3.07, 21.24], [0.0, 6.14, 21.24], [-4.47, 4.47, 21.24], [-1.67, 1.67, 21.24], [1.67, 7.81, 21.24], [-1.67, 4.47, 21.24], [-3.11, 3.08, 23.22], [-0.42, 7.46, 23.62], [-0.53, 7.45, 25.53], [-1.77, 3.56, 24.93], [4.92, 5.88, 25.75], [-3.57, 4.78, 25.39], [-0.82, 4.74, 23.63], [1.12, 8.88, 25.48], [-1.2, 5.48, 26.05], [0.52, 11.05, 45.18], [-4.91, 6.73, 45.27], [4.91, 5.51, 45.27], [-0.68, 1.22, 43.43], [0.59, 11.04, 43.34], [0.54, 11.05, 41.36], [-4.93, 6.74, 41.38], [4.89, 5.51, 41.38], [-0.65, 1.22, 39.43], [0.57, 11.04, 39.43], [0.57, 11.04, 37.47], [-4.95, 6.74, 37.47], [4.87, 5.51, 37.47], [-0.65, 1.22, 35.51], [0.57, 11.04, 35.51], [0.57, 11.04, 33.55], [-4.95, 6.74, 33.55], [4.87, 5.51, 33.55], [-0.66, 1.26, 31.61], [0.61, 11.07, 31.56], [0.59, 11.03, 29.69], [-4.96, 6.72, 29.46], [4.91, 5.51, 29.63], [-0.74, 1.17, 27.74], [0.58, 10.77, 27.49], [-1.94, 3.68, 45.18], [-1.23, 5.51, 45.27], [-3.68, 4.28, 45.27], [-3.13, 6.13, 43.43], [-1.87, 3.67, 43.34], [-1.91, 3.68, 41.36], [-1.25, 5.51, 41.38], [-3.71, 4.28, 41.38], [-3.11, 6.13, 39.43], [-1.88, 3.67, 39.43], [-1.88, 3.67, 37.47], [-1.27, 5.51, 37.47], [-3.72, 4.29, 37.47], [-3.11, 6.13, 35.51], [-1.88, 3.67, 35.51], [-1.88, 3.67, 33.55], [-1.27, 5.51, 33.55], [-3.72, 4.29, 33.55], [-3.11, 6.13, 31.61], [-1.88, 3.74, 31.61], [-1.86, 3.66, 29.55], [-1.26, 5.54, 29.46], [-3.73, 4.3, 29.6], [-3.11, 6.13, 27.67], [-1.92, 3.46, 27.71], [-0.71, 7.37, 45.18], [0.0, 9.19, 45.27], [-2.45, 7.96, 45.27], [-1.91, 9.82, 43.43], [-0.64, 7.35, 43.34], [-0.68, 7.36, 41.36], [-0.02, 9.19, 41.38], [-2.48, 7.97, 41.38], [-1.88, 9.81, 39.43], [-0.65, 7.36, 39.43], [-0.65, 7.36, 37.47], [-0.04, 9.2, 37.47], [-2.5, 7.97, 37.47], [-1.88, 9.81, 35.51], [-0.65, 7.36, 35.51], [-0.65, 7.36, 33.55], [-0.04, 9.2, 33.55], [-2.5, 7.97, 33.55], [-1.94, 9.82, 31.62], [-0.69, 7.32, 31.56], [-0.67, 7.37, 29.69], [-0.04, 9.2, 29.67], [-2.49, 7.95, 29.6], [-1.94, 9.89, 27.83], [-0.65, 7.63, 27.49], [2.98, 6.14, 45.18], [3.68, 7.96, 45.27], [1.23, 6.73, 45.27], [1.78, 8.59, 43.43], [3.04, 6.12, 43.34], [3.0, 6.13, 41.36], [3.67, 7.96, 41.38], [1.2, 6.74, 41.38], [1.8, 8.58, 39.43], [3.03, 6.13, 39.43], [3.03, 6.13, 37.47], [3.64, 7.97, 37.47], [1.19, 6.74, 37.47], [1.8, 8.58, 35.51], [3.03, 6.13, 35.51], [3.03, 6.13, 33.55], [3.64, 7.97, 33.55], [1.19, 6.74, 33.55], [1.86, 8.57, 31.62], [3.03, 6.13, 31.65], [3.03, 6.13, 29.63], [3.64, 7.97, 29.77], [1.15, 6.75, 29.63], [1.86, 8.5, 27.83], [3.03, 6.13, 27.82], [1.75, 2.46, 45.18], [2.46, 4.28, 45.27], [0.0, 3.05, 45.27], [0.55, 4.91, 43.43], [1.82, 2.44, 43.34], [1.77, 2.45, 41.36], [2.44, 4.28, 41.38], [-0.02, 3.05, 41.38], [0.57, 4.9, 39.43], [1.8, 2.44, 39.43], [1.8, 2.44, 37.47], [2.42, 4.29, 37.47], [-0.04, 3.06, 37.47], [0.57, 4.9, 35.51], [1.8, 2.44, 35.51], [1.8, 2.44, 33.55], [2.42, 4.29, 33.55], [-0.04, 3.06, 33.55], [0.58, 4.86, 31.61], [1.8, 2.37, 31.61], [1.79, 2.45, 29.55], [2.42, 4.28, 29.77], [-0.04, 3.06, 29.68], [0.66, 4.94, 27.75], [1.84, 2.65, 27.71]], "largest_force_eV_per_A": 0.046}, "notes_on_the_results": {"warnings": ["Alone, the slab of SrTiO₃ has states deep in its gap, as a face that isn't fully reconstructed does. Its bare levels, the dipole and the work may therefore be far from a real surface's, and so may the line-up where the crystals hardly bond.", "The joined cell has rearranged, moving an atom of F in SnF₃ by 2.1 Å, and another search could end elsewhere."]}, "run_times": ["structure search with the learned potential PET-MAD and D3 (205 atoms): 895 s on 16 vCPUs (AMD EPYC).", "r²SCAN+rVV10 potentials and edges of a bulk crystal in our DFT code, 2 runs (5 to 8 atoms): 4 to 5 s each on 16 vCPUs (AMD EPYC).", "HSE06 band edges of a bulk crystal in our DFT code, 2 runs (5 to 8 atoms): 5 to 7 s each on 16 vCPUs (AMD EPYC, Intel Xeon).", "r²SCAN+rVV10 relaxation of a slab in our DFT code, 5 runs (80 to 205 atoms): 53 to 897 s each on 16 vCPUs (AMD EPYC).", "r²SCAN+rVV10 single point of a slab in our DFT code, 2 runs (205 atoms): 415 to 478 s each on 60 vCPUs (Intel Xeon).", "r²SCAN+rVV10 single point of a slab in our DFT code, 3 runs (80 to 125 atoms): 88 to 145 s each on 16 vCPUs (AMD EPYC)."]}